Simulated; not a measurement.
{"property": "nucleation of a metal on a surface: a small cluster", "metal": "Ir", "atoms": 2, "substrate": "bare Si₀.₅Ge₀.₅(100), with buckled dimers (p(2×2))", "series": ["Ir clusters on bare Si₀.₅Ge₀.₅(100), with buckled dimers (p(2×2)), by the number of atoms", "Clusters of 2 atoms on bare Si₀.₅Ge₀.₅(100), with buckled dimers (p(2×2)), by the metal", "Clusters of 2 Ir atoms, by the substrate"], "slab": "The slab was cut from the bulk crystal, with 7 atomic layers and an H-capped back. The lowest 2 layers and their H are held. Its cell has 72 atoms. The alloy is one random arrangement, with each layer half Ge and every dimer Si–Ge, whereas Ge gathers at a real face.", "method": "Plane-wave PAW DFT in our DFT code, with a dipole correction, a 2×2 k-mesh shifted off Γ and 0.03 eV of Gaussian smearing, from which the energies are extrapolated to none. r²SCAN+rVV10 (cutoff 570 eV) chose the structures. PBEsol (510 eV) and rev-vdW-DF2 (510 eV) relaxed those again wherever they give a value, with no wider search. All are on r²SCAN+rVV10's lattice. HSE06+D3(BJ) (510 eV) gives single points on r²SCAN+rVV10's structures. In our DFT code each final energy had a search for lower electronic states with collinear spins, which doesn't try every magnetic order. There is no spin–orbit, zero-point or thermal term, and no vibrations were calculated. The free atom is in each method's lowest state, which needn't be the real atom's.", "search": "The learned potentials PET-MAD-S v1.6.0 and PET-OMat-S v1.0.0 (with D3) and a third one relaxed 430 random, grown and altered starts, and any that split or came within 4.3 Å of its periodic image was dropped. r²SCAN+rVV10 at 450 eV on a 1×1 k-mesh shifted off Γ began to relax 8 of their low structures, and went on with 3, of which 1 had the full settings. A potential also chose some of the relaxations' steps, but every structure here ends on DFT's own forces (at most 0.06 eV/Å, or 0.08 in the other relaxed methods).", "definitions": "On the learned potentials most of this metal's clusters break bonds of this surface, so flat and heaped ones aren't compared. The energies are of the lowest structure that was met by relaxing clusters onto the surface, and include any reaction, so the binding against free atoms is only a lower bound. A positive binding is a gain.", "known_errors": "This method missed our own marks against measurements. In r²SCAN+rVV10, dimers' binding on metals had a median error of 47% (0.09 eV; always guessing the measured median gives 34%), too strong in 6 of 14, with the right sign in 10 of 11 changes over 0.1 eV. Lone atoms' binding, nearly all on metals, had a median error of 26% (0.53 eV; always guessing the measured median gives 15%), too strong in 21 of 26, with the right sign in 48 of 62 changes over 0.1 eV. Whether the flat cluster of six is the lower gave the observed wetting in 50 of 59 pairs, and wrongly said 'wets' in 9 and 'does not wet' in 0, while guessing that metals alone are wetted gets 50. No nitride, silica or passivated face was among these. A search of twice the effort from another seed, on 5 random pairs of this sort, ended over 0.1 eV lower for 3 of 10 structures and as much higher for 1 (by at most 0.6 eV, or 4% of that one's binding against free atoms).", "doubts": ["Some of these results are doubtful; see the notes after them."], "energies_eV": {"energy per atom over the bulk metal": {"r²SCAN+rVV10": 0.76, "PBEsol": 0.63, "rev-vdW-DF2": 0.66}, "binding per atom, against free atoms": {"r²SCAN+rVV10": 6.81, "PBEsol": 7.74, "rev-vdW-DF2": 7.05, "HSE06+D3(BJ)": 6.44}}, "structures_in_r²SCAN+rVV10": {"surface_cell_ang": [[11.07, 0.0], [0.0, 11.07]], "lowest": {"shape": "a line", "distances_between_neighbours_ang": [2.83], "each_atom's_nearest_in_the_slab_ang": ["Ge 2.28, Si 2.31, Si 2.32, Si 2.33", "Si 2.27, Si 2.29, Si 2.33, Ge 2.45"], "heights_over_the_clean_slab's_highest_atom_but_H_ang": [-0.37, -0.81], "slab_bonds_parted": {"Ge–Si": 3, "Si–Si": 2}, "largest_move_of_a_slab_atom_but_H_ang": 2.31, "bader_charge_e": -3.31, "atoms'_Hirshfeld_moments_muB": [0.0, 0.0], "moment_of_the_cell_muB": 0.0, "highest_filled_and_lowest_empty_level_on_the_mesh_from_the_vacuum_eV": [-5.09, -4.69], "binding_within_the_cluster_lifted_off_and_frozen_eV": 2.4, "binding_of_that_frozen_cluster_to_the_slab_eV": 11.23, "distance_to_its_periodic_image_ang": 8.3, "atoms_from_its_middle_ang": ["Ir 1.37 -0.25 0.22", "Ir -1.37 0.25 -0.22"], "nearest_slab_atoms_ang": ["Si -2.33 2.24 -0.75", "Ge 3.01 -1.77 0.68", "Si 0.24 1.78 0.36", "Si 3.11 0.81 -0.88", "Si 0.42 -1.94 -1.07", "Si -0.87 -0.46 -2.38", "Ge -3.81 0.01 -0.10"]}}, "states_in_HSE06+D3(BJ)": {"lowest": {"moment_of_the_cell_muB": 0.0, "highest_filled_and_lowest_empty_level_on_the_mesh_from_the_vacuum_eV": [-5.15, -4.5]}, "clean slab": {"band_edges_from_the_vacuum_on_a_2x2_mesh_through_Gamma_eV": [-5.41, -4.6]}}, "lone_adatom": {"in_r²SCAN+rVV10": {"each_atom's_nearest_in_the_slab_ang": ["Si 2.23, Si 2.42, Si 2.46, Si 2.47, Si 2.55"], "heights_over_the_clean_slab's_highest_atom_but_H_ang": [-1.88], "largest_move_of_a_slab_atom_but_H_ang": 0.24, "bader_charge_e": -1.48, "atoms'_Hirshfeld_moments_muB": [0.0], "moment_of_the_cell_muB": 0.0, "work_function_eV": 4.84}}, "free_atom's_unpaired_electrons": {"r²SCAN+rVV10": 3.0, "PBEsol": 3.0, "rev-vdW-DF2": 3.0, "HSE06+D3(BJ)": 3.0, "r²SCAN+rVV10 in VASP": 3.0}, "bulk_metal_cohesive_energy_eV": {"r²SCAN+rVV10": 7.58, "PBEsol": 8.38, "rev-vdW-DF2": 7.71}, "clean_slab_in_r²SCAN+rVV10": {"band_edges_from_the_vacuum_on_a_2x2_mesh_through_Gamma_eV": [-5.27, -4.82]}, "notes_on_the_results": {"doubts": ["The lone adatom lies 1.9 Å below the slab's highest atom but H, and so in the surface or a hollow of it.", "Under the lowest cluster, a slab atom over 4.5 Å away moved by 1.5 Å, so its energy may include a change of the surface itself.", "An atom of the lowest cluster lies 0.8 Å below the slab's highest atom but H, and so in the surface or a hollow of it.", "Where a surface reacts, a wider search often finds a lower lone adatom, and this one has had none. So no binding of a lone adatom, or against one, is given.", "On the learned potentials, bonds of the slab parted under 97% of the clusters of four that were let down on it. Such structures are many, so a lower one may well have been missed, for the lone adatom too.", "The program questioned the state or energy of the lone adatom in HSE06+D3(BJ) (dispersion_reference_change), the lowest cluster in HSE06+D3(BJ) (dispersion_reference_change) and the clean slab in HSE06+D3(BJ) (dispersion_reference_change)."]}, "run_times": ["relaxations with a learned potential, and not DFT, 3 runs (73 to 74 atoms): 9 to 18 s each on one shared H100.", "search for a cluster's structures on the learned potential PET-MAD-S v1.6.0, 2 runs (73 to 74 atoms): 368 to 673 s each on 8 vCPUs (AMD EPYC).", "search for a cluster's structures on the learned potential PET-OMat-S v1.0.0, 2 runs (73 to 74 atoms): 215 to 486 s each on 8 vCPUs (AMD EPYC, Intel Xeon).", "r²SCAN+rVV10 points of a first look at a cluster, in our DFT code, 12 runs (73 to 74 atoms): 122 to 622 s each on 8 vCPUs (AMD EPYC, AMD EPYC 9755, Intel Xeon).", "r²SCAN+rVV10 points of a first look at a cluster (first steps chosen on PET-MAD-S v1.6.0, corrected to them), in our DFT code, 2 runs (73 to 74 atoms): 180 to 283 s each on 8 vCPUs (AMD EPYC 9755, Intel Xeon).", "r²SCAN+rVV10 points of a first look at a cluster (first steps chosen on PET-OMat-S v1.0.0, corrected to them), in our DFT code, 2 runs (73 to 74 atoms): 181 to 244 s each on 8 vCPUs (AMD EPYC, AMD EPYC 9755).", "r²SCAN+rVV10 points that relax a cluster (first steps chosen on PET-MAD-S v1.6.0, corrected to them), in our DFT code (74 atoms): 72 s on 8 vCPUs (AMD EPYC 9755).", "r²SCAN+rVV10 points that relax a cluster, in our DFT code, 4 runs (73 to 74 atoms): 55 to 452 s each on 8 vCPUs (AMD EPYC 9755, Intel Xeon).", "r²SCAN+rVV10 points that relax a cluster, with the search for lower states (first steps chosen on PET-MAD-S v1.6.0, corrected to them), in our DFT code (74 atoms): 456 s on 16 vCPUs (AMD EPYC).", "PBEsol points that relax a cluster, with the search for lower states (first steps chosen on PET-MAD-S v1.6.0, corrected to them), in our DFT code (74 atoms): 162 s on 16 vCPUs (Intel Xeon 6975P-C).", "rev-vdW-DF2 points that relax a cluster, with the search for lower states (first steps chosen on PET-MAD-S v1.6.0, corrected to them), in our DFT code (74 atoms): 169 s on 16 vCPUs (AMD EPYC).", "HSE06+D3(BJ) single point of a cluster on its slab, with the search for lower states, in our DFT code, 2 runs (73 to 74 atoms): 44 to 45 s each on one H100.", "r²SCAN+rVV10 single points of a cluster lifted off its slab, with the search for lower states, in our DFT code (2 atoms): 455 s on 8 vCPUs (Intel Xeon).", "r²SCAN+rVV10 relaxation of a clean slab in our DFT code (72 atoms): 139 s on 16 vCPUs (AMD EPYC).", "test of whether clusters break a slab's bonds, on the learned potential PET-MAD-S v1.6.0 (76 atoms): 162 s on 4 vCPUs (AMD EPYC).", "test of whether clusters break a slab's bonds, on the learned potential PET-OMat-S v1.0.0 (76 atoms): 119 s on 4 vCPUs (AMD EPYC).", "r²SCAN+rVV10 points that relax a cluster (first steps chosen on PET-OMat-S v1.0.0, corrected to them), in our DFT code (73 atoms): 303 s on 8 vCPUs (Intel Xeon).", "r²SCAN+rVV10 points that relax a cluster, with the search for lower states (first steps chosen on PET-OMat-S v1.0.0, corrected to them), in our DFT code (73 atoms): 401 s on 16 vCPUs (Intel Xeon 6975P-C).", "PBEsol relaxation of a clean slab in our DFT code, 2 runs (72 atoms): 73 to 174 s each on 16 vCPUs (AMD EPYC, Intel Xeon 6975P-C).", "PBEsol points that relax a cluster, with the search for lower states (first steps chosen on PET-OMat-S v1.0.0, corrected to them), in our DFT code (73 atoms): 164 s on 16 vCPUs (Intel Xeon).", "rev-vdW-DF2 relaxation of a clean slab in our DFT code, 2 runs (72 atoms): 48 to 114 s each on 16 vCPUs (AMD EPYC).", "rev-vdW-DF2 points that relax a cluster, with the search for lower states (first steps chosen on PET-OMat-S v1.0.0, corrected to them), in our DFT code (73 atoms): 140 s on 16 vCPUs (AMD EPYC).", "r²SCAN+rVV10 single point of a clean slab, with the search for lower states, in our DFT code (72 atoms): 212 s on 16 vCPUs (Intel Xeon).", "r²SCAN+rVV10 states of a free atom in our DFT code (1 atoms): 242 s on 8 vCPUs (AMD EPYC).", "r²SCAN+rVV10 relaxation of a bulk metal in our DFT code (1 atoms): 12 s on 8 vCPUs (AMD EPYC).", "r²SCAN+rVV10 single point of a clean slab, for its band edges, in our DFT code (72 atoms): 17 s on 32 vCPUs (Intel Xeon).", "PBEsol single point of a clean slab, with the search for lower states, in our DFT code (72 atoms): 127 s on 16 vCPUs (Intel Xeon).", "PBEsol states of a free atom in our DFT code (1 atoms): 33 s on 8 vCPUs (AMD EPYC).", "PBEsol relaxation of a bulk metal in our DFT code (1 atoms): 8 s on 8 vCPUs (AMD EPYC).", "rev-vdW-DF2 single point of a clean slab, with the search for lower states, in our DFT code (72 atoms): 107 s on 16 vCPUs (AMD EPYC).", "rev-vdW-DF2 states of a free atom in our DFT code (1 atoms): 81 s on 8 vCPUs (AMD EPYC).", "rev-vdW-DF2 relaxation of a bulk metal in our DFT code (1 atoms): 10 s on 8 vCPUs (AMD EPYC).", "HSE06+D3(BJ) single point of a clean slab, with the search for lower states, in our DFT code (72 atoms): 817 s on 32 vCPUs (Intel Xeon).", "HSE06+D3(BJ) states of a free atom in our DFT code (1 atoms): 86 s on 8 vCPUs (AMD EPYC).", "HSE06+D3(BJ) single point of a clean slab, for its band edges, in our DFT code (72 atoms): 75 s on 32 vCPUs (Intel Xeon)."]}